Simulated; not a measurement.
{"material": "Fm-3m Pt(110) on F-43m InSb(110)", "family": "metals on semiconductors and insulators", "design": {"substrate": "InSb", "film": "Pt", "fit": 1}, "method": "One abrupt interface between two stoichiometric slabs in vacuum, at 0 K, with the film strained to the substrate. Indices are on the axes of each space group's standard setting. Each crystal was relaxed beforehand in r²SCAN+rVV10 in VASP. The learned potential PET-MAD ranked its faces and endings, and with D3 chose the arrangement, and but for magnetic metals and some other magnets set the film's thinning and inner displacements and each slab's far face, which DFT holds as they are. r²SCAN+rVV10 in our DFT code (PAW, 480 eV, dipole correction) relaxed up to 6 Å on each side of the interface, and the same atoms of each slab alone, for up to three pairs of endings. The values are those of the pair with the highest work of separation less the cost of its two cuts, which is the potential's less what the bare slabs gain in DFT. Band edges are those of the unstrained bulk crystals in HSE06, plus any spin–orbit shift from r²SCAN in VASP, lined up by the atoms' potentials in each slab's middle, and followed to the interface along any field there.", "check_against_measurements": {"summary": "The barriers were compared with published measurements on 249 pairs, whatever face was measured and with a pair's two barriers related by its measured gap, and were 0.45 eV off for electrons and 0.53 for holes (root mean square), with the largest misses on wide gaps. Their differences between two substrates under one metal beat predicting none, though for electrons only narrowly without the gaps of over 5 eV, but those between two metals on one substrate didn't: they were 0.44 eV off against 0.38, though 70% of those measured at 0.2 eV or more had the right sign. The works were compared with those of 62 pairs, mostly from liquid drops on ceramics or glass and then raised by 28% (the median by which the solid metals' calculated surface energies exceed their liquids' measured surface tensions), and were 0.76 J/m² too high on average, most of all on nitrides, SiC and diamond, and their differences were worse than predicting none (1.04 against 0.54 J/m²). The dipole is unchecked. Where two metals' barriers were calculated to differ by 0.65 eV or more, the measured difference was typically a third of that, so a ranking of metals is the calculation's, and may not hold in real contacts. The 25 electron barriers that were calculated at 0.6 eV or less, with 1.5 eV or more for holes, were 0.5 eV too low on average. About a fifth of the library was added after this comparison: most of its magnets, ordered alloys and semimetals, every crystal of over 24 atoms, and those with Pr, Nd or a noble gas. Eleven electron barriers with those metals, seven of them Cr's, were then 0.77 eV off, or 0.43 without Cr on BN, which was 2.2 eV too low. Three more were stopped unfinished.", "properties": {"electron barrier": {"bar": "missed, with an error in a change of substrate of 0.63 eV, against a bar of 0.40 and 1.31 for predicting no change", "least_change_taken_as_resolved": "0.65 eV"}, "hole barrier": {"bar": "missed, with an error in a change of substrate of 0.80 eV, against a bar of 0.40 and 1.71 for predicting no change", "least_change_taken_as_resolved": "0.8 eV"}}, "failed": {"a barrier's change between two metals on one substrate": "an error of 0.44 eV, against a bar of 0.40 and 0.38 for predicting no change", "work of separation": "an error in a change of 1.04 J/m², against a bar of 0.45 and 0.54 for predicting no change"}}, "known_limit": "Against measurements of liquid metals on crystals with a gap, this method's works of separation did worse than predicting no change. They are those of ideal, clean faces, and can be many times the measured ones, above all on diamond, SiC and nitrides. Our DFT code often warns that a k-mesh, which is shifted off Γ, lacks the crystal's symmetry. For 107 bulk crystals with that warning, the HSE06 gaps were within 0.1 eV of VASP's. Its effect on the slabs is untested.", "warnings": ["Nothing tests how far the two crystals would react in time, or whether this interface could be grown. Other faces, endings or oxygen contents can give very different values."], "caution": "Some of these results are doubtful; see the notes after them.", "substrate": {"formula": "InSb", "space_group": "F-43m", "lattice_lengths_A": [6.528, 6.528, 6.528], "face": "(110)", "cells_in_the_ending": 1, "outer_planes_before_relaxing": "InSb, InSb at 2.3 Å", "on_the_relaxed_bare_face": "each element's outermost atom lies at a depth of 0.0 Å for Sb and 0.8 Å for In", "hse06_gap_eV": 0.09, "r2scan_rvv10_gap_without_spin_orbit_coupling_eV": 0.09, "spin_orbit_coupling_included": true, "bare_ionisation_energy_eV": 4.59, "bare_electron_affinity_eV": 4.5}, "film": {"formula": "Pt", "space_group": "Fm-3m", "lattice_lengths_A": [3.935, 3.935, 3.935], "face": "(110)", "cells_in_the_ending": 1, "outer_planes_before_relaxing": "Pt, Pt at 1.4 Å, Pt at 2.8 Å", "note": "The lattice lengths are the unstrained crystal's, and the bare levels the strained film's.", "bare_work_function_eV": 5.42}, "fit": "8 cells of Pt(110) on 3 of InSb(110), with [001] along [1-1-2], in 90.4 Å² and 132 atoms; the film is strained by +1.6% and +1.6% in the plane and −1.6% along its normal", "values": {"electron_barrier_eV": -0.15, "hole_barrier_eV": 0.24, "work_of_separation_J_per_m2": 2.77, "shortest_distance_across_A": 2.53, "interface_dipole_eV": 1.07}, "standard_errors": {"electron_barrier_eV": 0.2, "hole_barrier_eV": 0.2, "interface_dipole_eV": 0.2}, "definitions": {"electron_barrier_eV": "The substrate's conduction edge less the Fermi level.", "hole_barrier_eV": "The Fermi level less the substrate's valence edge.", "work_of_separation_J_per_m2": "The energy to part the interface into two relaxed slabs, with the film still strained.", "shortest_distance_across_A": "The shortest distance between an atom of the substrate and one of the film.", "interface_dipole_eV": "How far joining raises the film's levels against the substrate's, from where a common vacuum level puts them.", "standard_errors": "Rough allowances for tied endings, a field in a slab, charge in r²SCAN's bands or a semimetal's gap on the k-mesh. They aren't statistical, and leave out the method's own error."}, "search": ["the learned potential PET-MAD, with D3's dispersion, relaxed 32 placings, and has a work of separation of 2.72 J/m² for this one", "InSb ends, before relaxing and in one cell of its face, in InSb, InSb at 2.3 Å"], "other_endings": [], "bonding": "shortest distance across 2.53 Å (Pt–Sb, the film's atom first); contacts within 1.17 times their covalent radii and 0.7 Å of both atoms' shortest: Pt–Sb 13.3 per nm² at 2.53–2.96 Å, Pt–In 13.3 per nm² at 2.62–3.09 Å", "structure": {"cell_A": [[4.616, 6.528, 0.0], [-9.231, 6.528, 0.0], [0.0, 0.0, 48.0]], "symbols": "In Sb In Sb In Sb In Sb In Sb In Sb In Sb In Sb In Sb In Sb In Sb In Sb In Sb In Sb In Sb In Sb In Sb In Sb In Sb In Sb In Sb In Sb In Sb In Sb In Sb In Sb In Sb In Sb In Sb In Sb Pt Pt Pt Pt Pt Pt Pt Pt Pt Pt Pt Pt Pt Pt Pt Pt Pt Pt Pt Pt Pt Pt Pt Pt Pt Pt Pt Pt Pt Pt Pt Pt Pt Pt Pt Pt Pt Pt Pt Pt Pt Pt Pt Pt Pt Pt Pt Pt Pt Pt Pt Pt Pt Pt Pt Pt Pt Pt Pt Pt Pt Pt Pt Pt Pt Pt Pt Pt Pt Pt Pt Pt", "substrate_atoms": 60, "positions_from_the_learned_potential_A": [[-2.31, 10.26, 8.01], [-4.62, 11.63, 7.19], [-4.61, 6.47, 9.7], [-2.3, 8.11, 9.79], [-2.31, 9.79, 12.06], [-4.62, 11.42, 12.06], [-4.62, 6.53, 14.37], [-2.31, 8.16, 14.37], [-2.31, 9.79, 16.68], [-4.62, 11.42, 16.68], [-4.62, 6.53, 18.99], [-2.31, 8.16, 18.99], [-2.31, 9.79, 21.3], [-4.62, 11.42, 21.3], [-4.62, 6.53, 23.6], [-2.31, 8.16, 23.6], [-2.29, 9.95, 25.91], [-4.71, 11.48, 26.04], [-3.84, 5.79, 28.6], [-1.92, 9.27, 28.76], [2.3, 3.73, 8.01], [0.0, 5.1, 7.19], [-4.61, 13.0, 9.7], [-6.92, 8.11, 9.79], [2.31, 3.26, 12.06], [-0.0, 4.9, 12.06], [0.0, 0.0, 14.37], [-6.92, 8.16, 14.37], [-6.92, 9.79, 16.68], [-0.0, 4.9, 16.68], [0.0, 0.0, 18.99], [-6.92, 8.16, 18.99], [2.31, 3.26, 21.3], [-0.0, 4.9, 21.3], [0.0, 0.0, 23.6], [-6.92, 8.16, 23.6], [-6.76, 9.52, 26.05], [0.15, 4.68, 25.72], [3.41, 5.71, 28.63], [-6.54, 7.83, 28.56], [-2.31, 3.73, 8.01], [-4.62, 5.1, 7.19], [0.01, 6.47, 9.7], [2.31, 8.11, 9.79], [-2.31, 3.26, 12.06], [-4.62, 4.9, 12.06], [0.0, 6.53, 14.37], [-2.31, 1.63, 14.37], [-2.31, 3.26, 16.68], [-4.62, 4.9, 16.68], [0.0, 6.53, 18.99], [2.31, 8.16, 18.99], [-2.31, 3.26, 21.3], [-4.62, 4.9, 21.3], [0.0, 6.53, 23.6], [-2.31, 1.63, 23.6], [-2.32, 3.45, 25.68], [-4.58, 5.08, 25.95], [-0.09, 6.28, 27.93], [1.67, 8.52, 27.99], [-6.25, 9.97, 40.81], [2.98, 5.89, 39.69], [0.67, 5.07, 38.18], [2.97, 5.88, 36.83], [-6.26, 9.96, 35.5], [2.96, 5.89, 34.13], [-6.25, 9.99, 32.78], [3.02, 5.88, 31.41], [-6.3, 9.98, 30.0], [-8.56, 6.7, 40.81], [0.67, 2.62, 39.69], [-1.64, 1.81, 38.18], [0.66, 2.62, 36.83], [-8.57, 6.7, 35.5], [0.66, 2.62, 34.12], [-8.58, 6.71, 32.78], [0.64, 2.67, 31.37], [-8.45, 6.8, 30.01], [0.68, 5.07, 40.81], [0.67, 7.52, 39.69], [-1.64, 6.7, 38.18], [0.66, 7.51, 36.83], [0.66, 5.07, 35.5], [0.65, 7.53, 34.1], [0.64, 5.07, 32.8], [0.66, 7.5, 31.33], [0.74, 5.06, 30.09], [-1.63, 1.81, 40.81], [-1.64, 4.26, 39.69], [-3.95, 3.44, 38.18], [-1.65, 4.25, 36.83], [-1.65, 1.8, 35.5], [-1.67, 4.26, 34.09], [-1.64, 1.83, 32.76], [-1.65, 4.26, 31.22], [-1.54, 1.74, 30.06], [-1.63, 6.7, 40.81], [-1.64, 9.15, 39.69], [-3.95, 8.33, 38.18], [-1.65, 9.15, 36.83], [-1.65, 6.7, 35.5], [-1.65, 9.14, 34.11], [-1.65, 6.68, 32.7], [-1.69, 9.17, 31.41], [-1.71, 6.77, 29.9], [-3.94, 3.44, 40.81], [-3.94, 5.89, 39.69], [-6.26, 5.07, 38.18], [-3.95, 5.88, 36.83], [-3.96, 3.43, 35.5], [-3.95, 5.88, 34.11], [-3.93, 3.42, 32.7], [-3.96, 5.85, 31.39], [-4.04, 3.38, 29.88], [-3.94, 8.33, 40.81], [-3.94, 10.78, 39.69], [-6.26, 9.96, 38.18], [-3.95, 10.78, 36.83], [-3.96, 8.33, 35.5], [-3.94, 10.77, 34.1], [-3.96, 8.33, 32.74], [-3.96, 10.79, 31.29], [-4.12, 8.29, 29.83], [-6.25, 5.07, 40.81], [-6.25, 7.52, 39.69], [-8.57, 6.7, 38.18], [-6.26, 7.51, 36.83], [-6.26, 5.07, 35.5], [-6.25, 7.51, 34.13], [-6.27, 5.06, 32.76], [-6.24, 7.53, 31.45], [-6.28, 5.14, 29.92]], "relaxed_positions_A": [[-2.31, 10.26, 8.01], [-4.62, 11.63, 7.19], [-4.61, 6.47, 9.7], [-2.3, 8.11, 9.79], [-2.31, 9.79, 12.06], [-4.62, 11.42, 12.06], [-4.62, 6.53, 14.37], [-2.31, 8.16, 14.37], [-2.31, 9.79, 16.68], [-4.62, 11.42, 16.68], [-4.62, 6.53, 18.99], [-2.31, 8.16, 18.99], [-2.31, 9.79, 21.3], [-4.62, 11.42, 21.3], [-4.62, 6.53, 23.6], [-2.31, 8.16, 23.6], [-2.26, 9.94, 25.92], [-4.68, 11.5, 26.06], [-3.83, 5.78, 28.64], [-1.9, 9.26, 28.77], [2.3, 3.73, 8.01], [0.0, 5.1, 7.19], [-4.61, 13.0, 9.7], [-6.92, 8.11, 9.79], [2.31, 3.26, 12.06], [0.0, 4.9, 12.06], [0.0, 0.0, 14.37], [-6.92, 8.16, 14.37], [-6.92, 9.79, 16.68], [0.0, 4.9, 16.68], [0.0, 0.0, 18.99], [-6.92, 8.16, 18.99], [2.31, 3.26, 21.3], [0.0, 4.9, 21.3], [0.0, 0.0, 23.6], [-6.92, 8.16, 23.6], [-6.71, 9.49, 26.1], [0.2, 4.67, 25.7], [3.37, 5.71, 28.67], [-6.52, 7.78, 28.62], [-2.31, 3.73, 8.01], [-4.62, 5.1, 7.19], [0.01, 6.47, 9.7], [2.31, 8.11, 9.79], [-2.31, 3.26, 12.06], [-4.62, 4.9, 12.06], [0.0, 6.53, 14.37], [-2.31, 1.63, 14.37], [-2.31, 3.26, 16.68], [-4.62, 4.9, 16.68], [0.0, 6.53, 18.99], [2.31, 8.16, 18.99], [-2.31, 3.26, 21.3], [-4.62, 4.9, 21.3], [0.0, 6.53, 23.6], [-2.31, 1.63, 23.6], [-2.29, 3.48, 25.66], [-4.56, 5.1, 25.96], [-0.07, 6.28, 27.91], [1.67, 8.55, 27.95], [-6.26, 9.98, 40.8], [2.97, 5.9, 39.68], [0.66, 5.08, 38.17], [2.96, 5.9, 36.83], [-6.27, 9.98, 35.49], [2.95, 5.91, 34.14], [-6.27, 10.0, 32.79], [2.98, 5.89, 31.42], [-6.32, 9.97, 30.02], [-8.56, 6.72, 40.8], [0.66, 2.64, 39.68], [-1.65, 1.82, 38.17], [0.65, 2.63, 36.83], [-8.58, 6.71, 35.49], [0.64, 2.64, 34.12], [-8.6, 6.71, 32.79], [0.65, 2.66, 31.39], [-8.49, 6.8, 30.05], [0.67, 5.08, 40.8], [0.66, 7.53, 39.68], [-1.65, 6.72, 38.17], [0.65, 7.53, 36.83], [0.65, 5.08, 35.49], [0.65, 7.54, 34.11], [0.64, 5.08, 32.8], [0.64, 7.51, 31.37], [0.71, 5.07, 30.1], [-1.64, 1.82, 40.8], [-1.64, 4.27, 39.68], [-3.96, 3.45, 38.17], [-1.65, 4.27, 36.83], [-1.66, 1.82, 35.49], [-1.67, 4.27, 34.09], [-1.65, 1.84, 32.76], [-1.66, 4.28, 31.26], [-1.58, 1.77, 30.07], [-1.64, 6.72, 40.8], [-1.64, 9.16, 39.68], [-3.96, 8.35, 38.17], [-1.65, 9.16, 36.83], [-1.66, 6.71, 35.49], [-1.65, 9.15, 34.11], [-1.66, 6.69, 32.72], [-1.7, 9.17, 31.43], [-1.68, 6.76, 29.91], [-3.95, 3.45, 40.8], [-3.95, 5.9, 39.68], [-6.27, 5.08, 38.17], [-3.96, 5.9, 36.83], [-3.96, 3.45, 35.49], [-3.96, 5.88, 34.1], [-3.95, 3.43, 32.7], [-3.98, 5.87, 31.41], [-4.02, 3.37, 29.89], [-3.95, 8.35, 40.8], [-3.95, 10.8, 39.68], [-6.27, 9.98, 38.17], [-3.96, 10.79, 36.83], [-3.96, 8.34, 35.49], [-3.96, 10.79, 34.09], [-3.97, 8.34, 32.76], [-3.98, 10.79, 31.31], [-4.1, 8.31, 29.88], [-6.26, 5.08, 40.8], [-6.26, 7.53, 39.68], [-8.58, 6.72, 38.17], [-6.27, 7.53, 36.83], [-6.27, 5.08, 35.49], [-6.27, 7.53, 34.13], [-6.28, 5.07, 32.77], [-6.25, 7.53, 31.46], [-6.3, 5.13, 29.93]], "largest_force_eV_per_A": 0.016}, "notes_on_the_results": {"warnings": ["r²SCAN inverts InSb's bands, at least with spin–orbit coupling, so its shifts are those of its p and s levels at Γ, which were told apart once beforehand. Its edges are less sure for that.", "The Fermi level has reached r²SCAN's own conduction band, whose carriers hold it back, so the barriers are less sure. The edges are read just behind the relaxed atoms.", "A negative barrier's size isn't reliable, since the edges were corrected after the charge had settled, and the k-mesh misses the band's extremum. It means that there is little or no barrier, and that the other is about the gap.", "The joined cell has rearranged, moving an atom of In in InSb by 1.6 Å, and another search could end elsewhere."]}, "run_times": ["structure search with the learned potential PET-MAD and D3 (132 atoms): 207 s on 16 vCPUs (AMD EPYC).", "r²SCAN+rVV10 potentials and edges of a bulk crystal in our DFT code (2 atoms): 5 s on 16 vCPUs (AMD EPYC).", "HSE06 band edges of a bulk crystal in our DFT code (2 atoms): 6 s on 16 vCPUs (AMD EPYC).", "r²SCAN+rVV10 relaxation of a slab in our DFT code, 3 runs (60 to 132 atoms): 43 to 319 s each on 16 vCPUs (AMD EPYC).", "r²SCAN+rVV10 single point of a slab in our DFT code (132 atoms): 216 s on 60 vCPUs (AMD EPYC).", "r²SCAN+rVV10 single point of a slab in our DFT code, 2 runs (60 to 72 atoms): 70 to 110 s each on 16 vCPUs (AMD EPYC)."]}